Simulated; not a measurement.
{"formula": "GdScBr6", "space_group": "C2", "property": "magnetic ordering temperature, exchange couplings and magnons", "method": {"name": "r²SCAN+rVV10 fit to collinear orders' energies, with a classical Monte Carlo", "program": "The DFT code and UppASD 6.0.2", "known_error": "Our tests had too few crystals with such spins to give its error."}, "notes": ["These values belong to the calculated collinear order, which may well not be the real one, and another order would have others.", "The couplings are from the energies of collinear orders, with the relaxed crystal held. 16 runs were made, in cells of up to 32 atoms. The k-meshes have 12 to 24 points.", "The remaining notes are on the crystal's structure and ground state.", "The gap of a halide in r²SCAN+rVV10 is typically 25 to 35% too narrow, by our tests.", "r²SCAN+rVV10 can choose the wrong magnetic order, or give one to a crystal that really has none."], "caution": "The crystal's structure or ground state is in some doubt; see the notes after the results.", "values": {"curie_temperature_K": null}, "structure": {"cell": {"a": 6.92, "b": 11.975, "c": 6.713, "beta": 110.04}, "sites": [["Gd", "2a", 0, 0, 0], ["Sc", "2a", 0, 0.6674, 0], ["Br", "4c", 0.2306, 0.8246, 0.2501], ["Br", "4c", 0.232, 0.6649, 0.7576], ["Br", "4c", 0.2418, 0.5128, 0.2461]], "relaxed_in": "r²SCAN+rVV10", "starting_structure": "a guess, made by putting other elements into another crystal's structure, and relaxing or resizing it with learned potentials"}, "ground_state": {"method": "r²SCAN+rVV10", "program": "dft", "energy_above_hull_meV_per_atom": 19, "magnetic_order": "ferromagnetic", "kind_of_order_is_decided_in_this_method": false}, "notes_on_the_results": {"notes": ["They are fitted to E = −Σ J e·e over pairs of unit vectors, so a positive J favours parallel spins. There are 5 couplings, out to 8.8 Å, which take in those of longer bonds. Of the couplings, 1 is too small to tell from none, and taken as none. The fit misses the energies by 0.00 meV per spin, where those energies span 0.05 meV per spin. The spins are Gd 7.0 μB, by the orders' net moments. One of the orders lies 0.05 meV per spin below the calculated order.", "No coupling reaches 0.01 meV, so its spins are as good as free, and there are no values.", "The remaining notes are on the crystal's structure and ground state.", "The magnetic order is undecided, since the lowest states are too close to rank with confidence.", "The gap depends on the order: in r²SCAN+rVV10 and on the same k-points, another state, with opposed spins and no net moment, has a gap that is 0.07 eV wider."]}, "run_times": {"this_property": ["r²SCAN+rVV10 single point, 14 runs (spin-polarised): from 6 s (16 atoms, 24 k-points) to 56 s (32 atoms, 12 k-points) on 16 vCPUs, summing to 5.4 min.", "r²SCAN+rVV10 single point, 2 runs (16 atoms, 18 k-points, spin-polarised): 39 to 48 s each on 4 vCPUs (Intel Xeon).", "Together these used 92 vCPU-minutes."]}}